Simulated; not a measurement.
{"formula": "NbRh4Pt4", "space_group": "I4/mmm", "property": "plasma frequency and Fermi velocity", "method": {"name": "r²SCAN", "program": "The DFT code and BoltzTraP2 26.3.1", "known_error": "In our tests on 28 metals, its plasma frequencies missed the measured ones by 13% in the median and were mostly too high, most of all in the magnets Fe and FeSn, at 1.7 and 2.6 times the measured."}, "notes": ["BoltzTraP2 interpolated the bands from 2418 irreducible k-points. The sums over the Fermi surface are at 300 K, without spin–orbit coupling. The plasma frequency is Drude's, unscreened. All electrons are taken to have one mean free path λ, which isn't calculated. Correlations that make electrons heavier are left out."], "structure": {"cell": {"a": 8.225, "c": 3.918}, "sites": [["Nb", "2a", 0, 0, 0], ["Rh", "8i", 0.3332, 0, 0], ["Pt", "8h", 0.3349, 0.3349, 0]], "relaxed_in": "r²SCAN", "starting_structure": "a guess, made by putting other elements into another crystal's structure, and relaxing or resizing it with learned potentials"}, "values": {"plasma_frequency_eV": 5.38, "rms_fermi_velocity_1e5_m_per_s": 4.49, "resistivity_times_mean_free_path_1e-16_ohm_m2": 8.05, "lowest_plasma_frequency_eV": 5.35, "highest_plasma_frequency_eV": 5.45, "resistivity_times_mean_free_path_along_best_axis_1e-16_ohm_m2": 7.65, "resistivity_times_mean_free_path_along_worst_axis_1e-16_ohm_m2": 8.27}, "ground_state": {"method": "r²SCAN", "program": "dft", "energy_above_hull_meV_per_atom": 0, "magnetic_order": "none"}, "notes_on_the_results": {"notes": ["The plasma frequency is 5.35 eV in the ab plane and 5.45 along c, with a root mean square of 5.38. On their own k-mesh, these sums have 0.81 states per eV and atom at the Fermi level.", "The resistivity times λ is 8.27 × 10⁻¹⁶ Ω m² in the ab plane and 7.65 along c, with a harmonic mean of 8.05."]}, "run_times": {"this_property": ["r²SCAN single point with band energies, 2 runs (9 atoms, 320 k-points): 28 s (bands at 159 k-points) and 31 s (bands at 78 k-points) on 4 vCPUs (Intel Xeon).", "r²SCAN single point with band energies, 9 runs (9 atoms, 320 k-points): from 12 s (bands at 320 k-points) to 21 s (bands at 997 k-points) on 16 vCPUs (AMD EPYC), summing to 2.4 min.", "BoltzTraP2, band interpolation and Boltzmann transport, 5 runs (9 atoms, 8 bands): from 5 s (357 irreducible k-points) to 45 s (2,418 irreducible k-points) on 4 vCPUs (AMD EPYC), summing to 73 s.", "Together these used 47 vCPU-minutes."]}}